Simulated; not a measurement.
{"material": "P6₃/mmc InSe(0001) on F-43m InP(111)B", "family": "junctions of semiconductors and insulators", "design": {"substrate": "InP", "film": "InSe", "fit": 1}, "method": "One abrupt interface between two stoichiometric slabs in vacuum, at 0 K, with the film strained to the substrate. Indices are on the axes of each space group's standard setting. Each crystal was relaxed beforehand in r²SCAN+rVV10 in VASP. The learned potential PET-MAD ranked its faces and endings, and with D3 chose the arrangement, and but for magnetic metals and some other magnets set the film's thinning and inner displacements and each slab's far face, which DFT holds as they are. r²SCAN+rVV10 in our DFT code (PAW, 480 eV, dipole correction) relaxed up to 6 Å on each side of the interface, and the same atoms of each slab alone, for up to three pairs of endings. The values are those of the pair with the highest work of separation less the cost of its two cuts, which is the potential's less what the bare slabs gain in DFT. Band edges are those of the unstrained bulk crystals in HSE06, plus any spin–orbit shift from r²SCAN in VASP, lined up by the atoms' potentials in each slab's middle, and followed to the interface along any field there.", "check_against_measurements": {"summary": "The valence offsets were compared with published measurements on 103 pairs, whatever face was measured, and the conduction offsets on 40, many of them derived from measured gaps. They were 0.91 and 0.93 eV off (root mean square). Half of the valence offsets were within 0.38 eV, but 19 missed by over 1 eV, and the worst by 3.9 eV. Sorted afterwards, those with a face that is said to be made neutral by a partly filled plane, or with a warning of a field, did no better than predicting no change, and those with a gap of over 6 eV were about 1.2 eV off. The work and the dipole are unchecked. About a fifth of the library was added after this comparison: most of its magnets, ordered alloys and semimetals, every crystal of over 24 atoms, and those with Pr, Nd or a noble gas.", "properties": {"valence offset": {"bar": "missed, with a mean error in a change of 0.92 eV, against a bar of 0.35 and 1.76 for predicting no change", "least_change_taken_as_resolved": "0.95 eV"}, "conduction offset": {"bar": "missed, with a mean error in a change of 0.70 eV, against a bar of 0.35 and 1.42 for predicting no change", "least_change_taken_as_resolved": "0.95 eV"}}}, "known_limit": "Our DFT code often warns that a k-mesh, which is shifted off Γ, lacks the crystal's symmetry. For 107 bulk crystals with that warning, the HSE06 gaps were within 0.1 eV of VASP's. Its effect on the slabs is untested.", "warnings": ["Nothing tests how far the two crystals would react in time, or whether this interface could be grown. Other faces, endings or oxygen contents can give very different values."], "caution": "Some of these results are doubtful; see the notes after them.", "substrate": {"formula": "InP", "space_group": "F-43m", "lattice_lengths_A": [5.886, 5.886, 5.886], "face": "(111)B", "cells_in_the_ending": 4, "outer_planes_before_relaxing": "In, P₄ at 2.5 Å", "on_the_relaxed_bare_face": "each element's outermost atom lies at a depth of 0.0 Å for In and 1.0 Å for P", "hse06_gap_eV": 1.38, "r2scan_rvv10_gap_without_spin_orbit_coupling_eV": 1.06, "spin_orbit_coupling_included": true, "bare_ionisation_energy_eV": 5.09, "bare_electron_affinity_eV": 3.71}, "film": {"formula": "InSe", "space_group": "P6_3/mmc", "lattice_lengths_A": [4.026, 4.026, 16.911], "face": "(0001)", "cells_in_the_ending": 1, "outer_planes_before_relaxing": "Se, In at 1.3 Å", "on_the_relaxed_bare_face": "each element's outermost atom lies at a depth of 0.0 Å for Se and 1.2 Å for In", "note": "The lattice lengths are the unstrained crystal's, and the bare levels the strained film's.", "hse06_gap_eV": 1.12, "r2scan_rvv10_gap_without_spin_orbit_coupling_eV": 0.81, "spin_orbit_coupling_included": true, "bare_ionisation_energy_eV": 5.73, "bare_electron_affinity_eV": 4.61}, "fit": "4 cells of InSe(0001) on 4 of InP(111)B, with [2-1-10] along [10-1], in 60.0 Å² and 104 atoms; the film is strained by +3.4% and +3.4% in the plane and −2.2% along its normal", "values": {"valence_offset_eV": -0.91, "conduction_offset_eV": -1.17, "work_of_separation_J_per_m2": 0.35, "shortest_distance_across_A": 2.68, "interface_dipole_eV": -0.27, "alignment": "staggered (type II), with the lower conduction edge in InSe and the higher valence edge in InP"}, "standard_errors": {"valence_offset_eV": 0.2, "conduction_offset_eV": 0.2, "interface_dipole_eV": 0.2}, "definitions": {"valence_offset_eV": "The film's valence edge less the substrate's.", "conduction_offset_eV": "The film's conduction edge less the substrate's.", "work_of_separation_J_per_m2": "The energy to part the interface into two relaxed slabs, with the film still strained.", "shortest_distance_across_A": "The shortest distance between an atom of the substrate and one of the film.", "interface_dipole_eV": "How far joining raises the film's levels against the substrate's, from where a common vacuum level puts them.", "standard_errors": "Rough allowances for tied endings, a field in a slab, charge in r²SCAN's bands or a semimetal's gap on the k-mesh. They aren't statistical, and leave out the method's own error."}, "search": ["the learned potential PET-MAD, with D3's dispersion, relaxed 32 placings of 2 pairs of endings, and has a work of separation of 0.40 J/m² for this one", "InP(111)B is made neutral by a partly filled outer plane, and ends, before relaxing and in 4 cells of its face, in In, P₄ at 2.5 Å", "InSe ends, before relaxing and in one cell of its face, in Se, In at 1.3 Å"], "other_endings": ["in the same DFT with InP ending in P₃, In₄ at 0.8 Å, which ranks 0.23 J/m² behind: valence offset +0.49 eV, conduction offset +0.23 eV, dipole −0.14 eV and work of separation 0.25 J/m², with a bare ionisation energy of 6.36 eV for InP and Se–P nearest across (its joined cell's furthest atom, of In, moved 0.49 Å; less sure, for states deep in a bare slab's gap)"], "bonding": "shortest distance across 2.68 Å (Se–In, the film's atom first); contacts within 1.17 times their covalent radii and 0.7 Å of both atoms' shortest: Se–In 1.7 per nm² at 2.68 Å", "structure": {"cell_A": [[8.324, 0.0, 0.0], [-4.162, 7.209, 0.0], [0.0, 0.0, 60.48]], "symbols": "In In In P P P P In In In In P P P P In In In In P P P P In In In In P P P P In In In In P P P P In In In In P P P P In In In In P P P P In Se In In Se Se In In Se Se In In Se Se In In Se Se In In Se Se In In Se Se In In Se Se In In Se Se In In Se Se In In Se Se In In Se Se In In Se", "substrate_atoms": 56, "positions_from_the_learned_potential_A": [[2.25, 5.92, 7.34], [4.17, 2.57, 7.34], [-2.22, 5.92, 7.34], [-1.82, 3.46, 7.46], [0.01, 0.29, 7.46], [1.84, 3.46, 7.45], [0.01, 7.2, 7.53], [0.01, 0.02, 10.05], [-2.06, 3.59, 10.05], [0.01, 7.21, 10.14], [2.07, 3.6, 10.04], [0.01, 4.8, 10.93], [2.08, 1.21, 10.93], [4.17, 4.81, 10.91], [6.26, 1.2, 10.93], [2.08, 1.2, 13.47], [-0.0, 4.81, 13.47], [6.24, 1.2, 13.47], [4.16, 4.81, 13.47], [2.08, 6.01, 14.32], [4.16, 2.4, 14.32], [-2.08, 6.01, 14.32], [0.0, 2.4, 14.32], [4.16, 2.4, 16.87], [2.08, 6.01, 16.87], [-0.0, 2.4, 16.87], [-2.08, 6.01, 16.87], [0.0, 0.0, 17.72], [-2.08, 3.6, 17.72], [4.16, 0.0, 17.72], [2.08, 3.6, 17.72], [-2.08, 3.6, 20.27], [-0.0, 0.0, 20.27], [2.08, 3.6, 20.27], [4.16, 0.0, 20.27], [2.08, 1.2, 21.12], [-0.0, 4.81, 21.12], [6.24, 1.2, 21.12], [4.16, 4.81, 21.12], [0.0, 4.81, 23.67], [2.08, 1.2, 23.67], [4.16, 4.81, 23.67], [6.24, 1.2, 23.67], [4.16, 2.4, 24.43], [2.08, 6.01, 24.43], [0.0, 2.4, 24.7], [-2.08, 6.01, 24.43], [1.94, 6.08, 26.96], [4.16, 2.24, 26.96], [-1.95, 6.08, 26.96], [-0.0, 2.39, 27.44], [6.1, 3.68, 27.91], [4.16, 7.04, 27.91], [2.22, 3.68, 27.92], [-0.01, 7.2, 28.1], [4.16, 4.79, 29.22], [2.07, 1.2, 53.14], [4.15, 7.2, 51.94], [4.14, 7.2, 49.15], [2.06, 1.19, 47.96], [4.15, 7.19, 44.87], [2.06, 1.19, 43.68], [2.06, 1.19, 40.88], [4.15, 7.19, 39.69], [2.06, 1.19, 36.6], [8.31, 0.01, 35.44], [-0.01, 0.19, 32.65], [2.07, 1.19, 31.3], [6.23, 1.2, 53.14], [-0.01, 7.2, 51.94], [-0.02, 7.2, 49.15], [6.22, 1.19, 47.96], [-0.02, 7.19, 44.87], [6.23, 1.19, 43.68], [6.23, 1.19, 40.88], [-0.02, 7.19, 39.69], [6.22, 1.19, 36.6], [-0.02, 7.19, 35.37], [-0.01, 7.2, 32.54], [6.23, 1.19, 31.31], [-0.01, 4.8, 53.14], [6.23, 3.6, 51.94], [6.22, 3.59, 49.15], [-0.02, 4.79, 47.96], [6.23, 3.59, 44.87], [-0.02, 4.79, 43.68], [-0.02, 4.79, 40.88], [6.23, 3.59, 39.69], [-0.02, 4.79, 36.6], [6.24, 3.58, 35.44], [-1.92, 3.5, 32.65], [-0.01, 4.79, 31.3], [4.15, 4.8, 53.14], [2.07, 3.6, 51.94], [2.06, 3.59, 49.15], [4.14, 4.79, 47.96], [2.06, 3.59, 44.87], [4.15, 4.79, 43.68], [4.15, 4.79, 40.88], [2.06, 3.59, 39.69], [4.14, 4.79, 36.6], [2.04, 3.58, 35.44], [1.9, 3.5, 32.65], [4.15, 4.8, 31.84]], "relaxed_positions_A": [[2.25, 5.92, 7.34], [4.17, 2.57, 7.34], [-2.22, 5.92, 7.34], [-1.82, 3.46, 7.46], [0.01, 0.29, 7.46], [1.84, 3.46, 7.45], [0.01, 7.2, 7.53], [0.01, 0.02, 10.05], [-2.06, 3.59, 10.05], [0.01, 7.21, 10.14], [2.07, 3.6, 10.04], [0.01, 4.8, 10.93], [2.08, 1.21, 10.93], [4.17, 4.81, 10.91], [6.26, 1.2, 10.93], [2.08, 1.2, 13.47], [0.0, 4.81, 13.47], [6.24, 1.2, 13.47], [4.16, 4.81, 13.47], [2.08, 6.01, 14.32], [4.16, 2.4, 14.32], [-2.08, 6.01, 14.32], [0.0, 2.4, 14.32], [4.16, 2.4, 16.87], [2.08, 6.01, 16.87], [0.0, 2.4, 16.87], [-2.08, 6.01, 16.87], [0.0, 0.0, 17.72], [-2.08, 3.6, 17.72], [4.16, 0.0, 17.72], [2.08, 3.6, 17.72], [-2.08, 3.6, 20.27], [0.0, 0.0, 20.27], [2.08, 3.6, 20.27], [4.16, 0.0, 20.27], [2.08, 1.2, 21.12], [0.0, 4.81, 21.12], [6.24, 1.2, 21.12], [4.16, 4.81, 21.12], [0.0, 4.81, 23.67], [2.08, 1.2, 23.67], [4.16, 4.81, 23.67], [6.24, 1.2, 23.67], [4.16, 2.39, 24.46], [2.07, 6.01, 24.45], [-0.0, 2.4, 24.7], [-2.07, 6.01, 24.46], [1.94, 6.08, 26.97], [4.15, 2.24, 26.98], [-1.95, 6.09, 26.98], [-0.02, 2.41, 27.39], [6.1, 3.68, 27.95], [4.16, 7.07, 27.93], [2.19, 3.67, 27.93], [0.0, 7.2, 28.16], [4.14, 4.81, 29.17], [2.07, 1.2, 53.1], [4.15, 7.21, 51.91], [4.14, 7.2, 49.11], [2.06, 1.2, 47.92], [4.14, 7.2, 44.83], [2.06, 1.19, 43.64], [2.06, 1.19, 40.84], [4.14, 7.2, 39.65], [2.06, 1.2, 36.56], [8.3, 0.01, 35.4], [-0.02, 0.19, 32.61], [2.06, 1.2, 31.29], [6.23, 1.2, 53.1], [-0.02, 7.21, 51.91], [-0.02, 7.2, 49.11], [6.22, 1.2, 47.92], [-0.02, 7.2, 44.83], [6.22, 1.19, 43.64], [6.22, 1.19, 40.84], [-0.02, 7.2, 39.65], [6.22, 1.2, 36.56], [-0.02, 7.2, 35.33], [-0.02, 7.21, 32.5], [6.22, 1.2, 31.28], [-0.02, 4.81, 53.1], [6.23, 3.61, 51.91], [6.22, 3.6, 49.11], [-0.02, 4.8, 47.92], [6.22, 3.6, 44.83], [-0.02, 4.8, 43.64], [-0.02, 4.8, 40.84], [6.22, 3.6, 39.65], [-0.02, 4.8, 36.56], [6.24, 3.59, 35.4], [-1.93, 3.5, 32.61], [-0.02, 4.8, 31.28], [4.15, 4.81, 53.1], [2.07, 3.61, 51.91], [2.06, 3.6, 49.11], [4.14, 4.8, 47.92], [2.06, 3.6, 44.83], [4.14, 4.8, 43.64], [4.14, 4.8, 40.84], [2.06, 3.6, 39.65], [4.14, 4.8, 36.56], [2.04, 3.59, 35.4], [1.89, 3.51, 32.61], [4.15, 4.8, 31.85]], "largest_force_eV_per_A": 0.015}, "notes_on_the_results": {"warnings": ["The slab of InP carries a field, by which its levels are put 0.13 eV higher at the interface than in its middle. The values are less sure for that.", "Alone, the slab of InP has states deep in its gap, as a face that isn't fully reconstructed does. Its bare levels, the dipole and the work may therefore be far from a real surface's, and so may the line-up where the crystals hardly bond.", "The slab of InSe carries a field, by which its levels are put 0.13 eV lower at the interface than in its middle. The values are less sure for that.", "In r²SCAN's narrower gaps the two crystals' bands overlap, so charge that passes between them may make the offsets too small.", "The joined cell has rearranged, moving an atom of In in InP by 2.7 Å, and another search could end elsewhere.", "Alone, the slab of InP has rearranged, moving an atom of In by 2.7 Å. Its bare levels are that slab's, and the work is measured against it."]}, "run_times": ["structure search with the learned potential PET-MAD and D3 (104 atoms): 154 s on 16 vCPUs (Intel Xeon).", "r²SCAN+rVV10 potentials and edges of a bulk crystal in our DFT code, 2 runs (2 to 8 atoms): 8 to 13 s each on 16 vCPUs (Intel Xeon).", "HSE06 band edges of a bulk crystal in our DFT code, 2 runs (2 to 8 atoms): 14 to 19 s each on 16 vCPUs (Intel Xeon).", "r²SCAN+rVV10 relaxation of a slab in our DFT code, 5 runs (48 to 104 atoms): 32 to 232 s each on 16 vCPUs (AMD EPYC, Intel Xeon).", "r²SCAN+rVV10 single point of a slab in our DFT code, 5 runs (48 to 104 atoms): 49 to 212 s each on 16 vCPUs (AMD EPYC, Intel Xeon)."]}